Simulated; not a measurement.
{"material": "amorphous Si₃₆Al₂₇La₂₀Y₁₇ oxide", "family": "silicate, aluminate and oxynitride glasses", "design": {"Al": 27, "Mg": 0, "Sr": 0, "La": 20, "Y": 17, "Sc": 0, "Ta": 0, "Ti": 0, "nitrogen": 0}, "nominal_atomic_percent": {"Si": 13.43, "Al": 10.07, "La": 7.46, "Y": 6.34, "O": 62.69}, "method": "One small cell of this glass, which a learned potential quenched from the melt. r²SCAN in the DFT code relaxed the atoms without spin, in a cell whose volume the potential had set, and HSE06 was run on the result. A gap lies between a cell's highest filled and lowest empty levels at Γ, so tail and defect states count. The formation energy is from the elements' crystals and O₂ and N₂ molecules, with no correction. The quench is many orders of magnitude faster than any real melt's, and the glass has no hydrogen or pores, so a deposited film may be denser or lighter. This composition may crystallise or unmix when it is really melted.", "check_against_measurements": "None of these values has been checked against measurements.", "atoms_in_the_cell": {"Al": 9, "La": 6, "O": 52, "Si": 11, "Y": 5}, "shows_crystalline_order": false, "formation_energy_ev_per_atom": -3.288, "r2scan_gap_ev": 4.343, "hse06_gap_ev": 5.622, "relaxation": {"converged": true, "steps": 8, "energy_change_ev": -0.103, "largest_force_left_ev_per_angstrom": 0.036}, "structure_from_the_learned_potential": {"cubic_cell_side_angstrom": 10.449, "positions_angstrom": {"Al": [[9.433, 0.12, 1.456], [0.213, 5.603, 2.986], [6.396, 7.836, 5.263], [8.124, 2.971, 0.494], [8.08, 7.683, 2.551], [8.773, 6.157, 0.395], [5.896, 2.602, 2.639], [3.701, 3.624, 6.401], [7.461, 9.14, 10.176]], "La": [[4.772, 2.808, 9.513], [7.107, 3.158, 5.59], [2.846, 8.142, 4.585], [0.988, 2.86, 1.139], [5.285, 9.991, 2.597], [3.99, 9.577, 9.463]], "O": [[9.209, 1.849, 1.315], [5.751, 6.072, 5.095], [10.272, 6.454, 9.851], [6.601, 6.62, 2.606], [7.736, 5.672, 9.383], [5.054, 8.324, 4.137], [0.62, 6.104, 4.684], [4.253, 1.898, 2.587], [5.935, 9.762, 0.332], [7.425, 9.62, 8.427], [6.4, 9.622, 5.869], [0.321, 5.673, 7.174], [0.686, 3.548, 5.673], [4.804, 7.466, 8.817], [2.745, 2.732, 7.591], [0.861, 0.557, 7.694], [7.22, 7.393, 6.811], [9.244, 4.35, 0.534], [8.027, 7.928, 4.412], [8.198, 4.785, 6.72], [6.216, 4.099, 3.493], [0.216, 8.406, 8.147], [5.367, 3.713, 7.024], [0.439, 2.612, 9.053], [7.71, 1.075, 6.771], [2.678, 1.272, 9.642], [10.094, 9.33, 5.915], [7.921, 7.734, 0.66], [4.123, 5.562, 2.945], [3.608, 6.485, 0.594], [6.43, 2.818, 0.982], [3.31, 9.714, 1.293], [1.434, 8.612, 10.435], [2.257, 6.768, 8.836], [4.346, 4.988, 8.971], [8.05, 2.651, 9.187], [0.746, 0.124, 1.597], [1.638, 5.295, 2.016], [6.728, 1.395, 3.656], [1.571, 8.266, 2.708], [1.698, 2.185, 3.576], [3.326, 3.836, 0.84], [8.479, 9.571, 2.558], [3.867, 2.559, 5.05], [9.381, 6.482, 2.218], [2.314, 9.042, 6.662], [9.608, 1.696, 4.624], [3.277, 0.053, 4.106], [5.249, 0.592, 8.0], [10.279, 3.868, 3.206], [2.775, 5.104, 6.025], [8.957, 10.093, 10.308]], "Si": [[1.741, 1.817, 8.432], [6.559, 10.41, 7.282], [3.211, 5.262, 1.609], [3.74, 6.396, 9.417], [0.297, 2.761, 4.3], [1.752, 9.284, 1.487], [0.828, 9.466, 7.021], [3.259, 1.639, 3.897], [5.687, 5.668, 3.506], [0.904, 7.511, 9.359], [1.165, 5.1, 5.924]], "Y": [[9.215, 7.088, 6.201], [9.429, 4.487, 8.594], [9.1, 0.914, 8.581], [6.282, 5.776, 7.817], [8.36, 10.355, 4.675]]}}, "structure_relaxed_by_dft": {"cubic_cell_side_angstrom": 10.449, "positions_angstrom": {"Al": [[9.425, 0.132, 1.45], [0.249, 5.638, 2.994], [6.403, 7.831, 5.254], [8.142, 2.942, 0.506], [8.097, 7.7, 2.535], [8.774, 6.144, 0.411], [5.906, 2.575, 2.619], [3.695, 3.623, 6.419], [7.455, 9.157, 10.138]], "La": [[4.77, 2.777, 9.504], [7.095, 3.226, 5.543], [2.827, 8.128, 4.596], [0.974, 2.871, 1.167], [5.259, 9.966, 2.598], [3.983, 9.543, 9.445]], "O": [[9.219, 1.863, 1.389], [5.846, 6.039, 5.054], [10.267, 6.411, 9.847], [6.614, 6.634, 2.554], [7.73, 5.637, 9.408], [5.033, 8.298, 4.154], [0.662, 6.128, 4.69], [4.26, 1.873, 2.602], [5.909, 9.745, 0.296], [7.432, 9.653, 8.388], [6.426, 9.632, 5.836], [0.317, 5.696, 7.168], [0.721, 3.579, 5.685], [4.811, 7.422, 8.797], [2.745, 2.726, 7.611], [0.89, 0.543, 7.731], [7.194, 7.399, 6.82], [9.248, 4.334, 0.541], [8.037, 7.936, 4.401], [8.198, 4.818, 6.744], [6.218, 4.098, 3.422], [0.199, 8.402, 8.179], [5.376, 3.699, 7.029], [0.451, 2.613, 9.072], [7.667, 1.131, 6.742], [2.696, 1.282, 9.672], [10.067, 9.366, 5.973], [7.957, 7.752, 0.625], [4.13, 5.579, 2.942], [3.625, 6.472, 0.572], [6.434, 2.766, 0.952], [3.288, 9.669, 1.278], [1.364, 8.58, 0.032], [2.262, 6.807, 8.846], [4.302, 4.95, 8.936], [8.093, 2.635, 9.2], [0.737, 0.117, 1.597], [1.652, 5.296, 2.003], [6.738, 1.374, 3.637], [1.527, 8.259, 2.735], [1.688, 2.188, 3.573], [3.348, 3.833, 0.855], [8.455, 9.582, 2.543], [3.852, 2.577, 5.05], [9.392, 6.487, 2.217], [2.3, 9.008, 6.689], [9.634, 1.718, 4.66], [3.253, 0.047, 4.104], [5.236, 0.574, 7.982], [10.274, 3.906, 3.246], [2.794, 5.131, 6.061], [8.914, 10.161, 10.297]], "Si": [[1.749, 1.816, 8.467], [6.549, 10.435, 7.242], [3.229, 5.268, 1.605], [3.733, 6.368, 9.398], [0.31, 2.788, 4.324], [1.729, 9.263, 1.504], [0.829, 9.452, 7.053], [3.254, 1.638, 3.901], [5.708, 5.674, 3.463], [0.886, 7.494, 9.381], [1.187, 5.134, 5.938]], "Y": [[9.18, 7.095, 6.218], [9.43, 4.483, 8.595], [9.089, 0.899, 8.521], [6.288, 5.762, 7.829], [8.357, 10.384, 4.654]]}}, "run_times": ["a learned potential's quench at 7 K/ps in LAMMPS, 4 melts to a run, 4 runs (402 atoms): 3,699 to 3,747 s each on 4 vCPUs (AMD EPYC).", "a learned potential's quench of 6 small cells in LAMMPS (83 atoms): 242 s on 4 vCPUs (AMD EPYC).", "r²SCAN relaxation, 6 runs (78 to 83 atoms): 34 to 95 s each on 16 vCPUs (AMD EPYC, Intel Xeon).", "r²SCAN single point, 6 runs (78 to 83 atoms): 6 to 26 s each on 16 vCPUs (AMD EPYC, Intel Xeon).", "HSE06 single point, 6 runs (78 to 83 atoms): 15 to 66 s each on 16 vCPUs (AMD EPYC, Intel Xeon)."]}